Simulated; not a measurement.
{"series": "Ions by the loss of F from BFₙ, in the gas", "what_changes": "the number of F ligands, n", "about": "These values are gathered from the members' own records, and the series may have further members that aren't given here. A pair of members is compared in the methods that have both. The methods disagree on it if two put it in opposite orders, each by more than any stated margin, and it's otherwise too close to tell if one is within that margin. Signs are counted likewise. A percentage is null where the mean size is within the margin. Agreement between methods doesn't show that they're right.", "quantities": [{"quantity": "the threshold at 0 K of dissociative attachment, with the electron on what is lost, in eV", "methods_and_checks": ["A threshold is the least energy that an electron has to bring for the parts at rest, with no barrier or resonance calculated, and a negative one means that the step gives out energy. Single points in PySCF, in a triple-zeta basis with diffuse functions (quadruple zeta for CCSD(T)), on ωB97X-D3(BJ) structures, with a shared spin–orbit shift and, unless the value is vertical, zero-point energy. A member may never have been made. Each ion has the lowest form that any start reached. Other isomers weren't searched for, and may lie lower. Thresholds of attachment aren't checked against measurements."], "members": [{"member": "e⁻ + BF → B + F⁻", "ωB97M-V": 4.55, "PBE0-D3(BJ)": 4.45, "r²SCAN-D4": 4.44, "B2GP-PLYP-D3(BJ)": 4.36, "CCSD(T)": 4.41}, {"member": "e⁻ + BF3 → BF2 + F⁻", "ωB97M-V": 4.0, "PBE0-D3(BJ)": 3.89, "r²SCAN-D4": 3.84, "B2GP-PLYP-D3(BJ)": 3.89, "CCSD(T)": 3.98}], "agreement": {"margin": 0.05, "all methods": {"on_each_member's_sign": {"agree": 2, "disagree": 0}, "on_each_pair's_order": {"agree": 1, "disagree": 0}}, "PBE0-D3(BJ) against ωB97M-V": {"on_each_member's_sign": {"agree": 2, "disagree": 0}, "on_each_pair's_order": {"agree": 1, "disagree": 0}, "mean_difference": -0.105, "mean_absolute_difference_as_percent_of_the_mean_size": 2.5, "mean_absolute_difference_in_changes_between_members_as_percent_of_their_mean_size": 1.8}, "r²SCAN-D4 against ωB97M-V": {"on_each_member's_sign": {"agree": 2, "disagree": 0}, "on_each_pair's_order": {"agree": 1, "disagree": 0}, "mean_difference": -0.135, "mean_absolute_difference_as_percent_of_the_mean_size": 3.2, "mean_absolute_difference_in_changes_between_members_as_percent_of_their_mean_size": 9.1}, "B2GP-PLYP-D3(BJ) against ωB97M-V": {"on_each_member's_sign": {"agree": 2, "disagree": 0}, "on_each_pair's_order": {"agree": 1, "disagree": 0}, "mean_difference": -0.15, "mean_absolute_difference_as_percent_of_the_mean_size": 3.5, "mean_absolute_difference_in_changes_between_members_as_percent_of_their_mean_size": 14.5}, "CCSD(T) against ωB97M-V": {"on_each_member's_sign": {"agree": 2, "disagree": 0}, "on_each_pair's_order": {"agree": 1, "disagree": 0}, "mean_difference": -0.08, "mean_absolute_difference_as_percent_of_the_mean_size": 1.9, "mean_absolute_difference_in_changes_between_members_as_percent_of_their_mean_size": 21.8}}}]}